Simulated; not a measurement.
{"formula": "Ti4BBi2", "space_group": "I4/m", "property": "plasma frequency and Fermi velocity", "method": {"name": "r²SCAN", "program": "The DFT code and BoltzTraP2 26.3.1", "known_error": "In our tests on 28 metals, its plasma frequencies missed the measured ones by 13% in the median and were mostly too high, most of all in the magnets Fe and FeSn, at 1.7 and 2.6 times the measured."}, "notes": ["BoltzTraP2 interpolated the bands from 248 irreducible k-points. The sums over the Fermi surface are at 300 K, without spin–orbit coupling, averaged over magnetic domains. The plasma frequency is Drude's, unscreened. All electrons are taken to have one mean free path λ, which isn't calculated. Correlations that make electrons heavier are left out.", "These are the figures of the magnetic order that is given, and can change much with that order.", "The remaining notes are on the crystal's structure and ground state.", "r²SCAN can give a metal moments that are too large, or that the real one lacks, and can choose the wrong order."], "caution": "The crystal's structure or ground state is in some doubt; see the notes after the results.", "values": {"plasma_frequency_eV": 1.84, "rms_fermi_velocity_1e5_m_per_s": 2.18, "resistivity_times_mean_free_path_1e-16_ohm_m2": 34.2, "lowest_plasma_frequency_eV": 1.53, "highest_plasma_frequency_eV": 2.33, "resistivity_times_mean_free_path_along_best_axis_1e-16_ohm_m2": 20.7, "resistivity_times_mean_free_path_along_worst_axis_1e-16_ohm_m2": 50.7}, "structure": {"cell": {"a": 10.328, "c": 4.862}, "sites": [["Ti", "8h", 0.0691, 0.1753, 0], ["Ti", "8h", 0.3095, 0.4237, 0], ["B", "4e", 0, 0, 0.3128], ["Bi", "8h", 0.1427, 0.6427, 0]], "relaxed_in": "r²SCAN", "starting_structure": "a guess, made by putting other elements into another crystal's structure, and relaxing or resizing it with learned potentials"}, "ground_state": {"method": "r²SCAN", "program": "dft", "energy_above_hull_meV_per_atom": 0, "magnetic_order": "antiferromagnetic"}, "notes_on_the_results": {"notes": ["The plasma frequency is 1.53 eV in the ab plane and 2.33 along c, with a root mean square of 1.84. On their own k-mesh, these sums have 0.50 states per eV and atom at the Fermi level.", "The resistivity times λ is 50.7 × 10⁻¹⁶ Ω m² in the ab plane and 20.7 along c, with a harmonic mean of 34.2.", "The remaining notes are on the crystal's structure and ground state.", "Learned potentials relaxed some other structures of this formula and put them higher, and DFT didn't calculate them, so one may still be lower."]}, "run_times": {"this_property": ["r²SCAN single point with band energies, 3 runs (14 atoms, 375 k-points, spin-polarised): from 71 s (bands at 94 k-points) to 2.5 min (bands at 320 k-points) on 16 vCPUs (AMD EPYC), summing to 5.5 min.", "BoltzTraP2, band interpolation and Boltzmann transport, 2 runs (14 atoms, 16 bands): 7 s (94 irreducible k-points) and 8 s (248 irreducible k-points) on 4 vCPUs (AMD EPYC).", "Together these used 89 vCPU-minutes."]}}